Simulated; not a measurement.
{"property": "nucleation of a metal on a surface: a small cluster, flat against heaped", "metal": "Co", "atoms": 6, "substrate": "α-cristobalite SiO₂(101) with 4.9 Cl per nm²", "series": ["Co clusters on α-cristobalite SiO₂(101) with 4.9 Cl per nm², by the number of atoms", "Clusters of 6 atoms on α-cristobalite SiO₂(101) with 4.9 Cl per nm², by the metal", "Clusters of 6 Co atoms, by the substrate"], "slab": "The slab was cut from the bulk crystal, with two sheets of tetrahedra. Its lowest layers are held at the bulk's places, and their cut bonds are capped with H. Its top was annealed with the learned potential PET-MAD-S 1.6, and r²SCAN+rVV10 then chose among several forms. Its cell has 104 atoms.", "method": "Plane-wave PAW DFT, with a dipole correction, a 2×2 k-mesh and 0.03 eV of Gaussian smearing, from which the energies are extrapolated to none. r²SCAN+rVV10 (cutoff 570 eV) chose the structures. PBEsol (510 eV) and rev-vdW-DF2 (510 eV) relaxed those again wherever they give a value, with no wider search. All are on r²SCAN+rVV10's lattice. HSE06+D3(BJ) (510 eV) gives single points on r²SCAN+rVV10's structures. In the DFT code each final energy had a search for lower electronic states with collinear spins, which doesn't try every magnetic order. There is no spin–orbit, zero-point or thermal term, and no vibrations were calculated. The free atom is in each method's lowest state, which needn't be the real atom's.", "search": "The learned potentials PET-MAD-S v1.6.0 and PET-OMat-S v1.0.0 (with D3) and a third one relaxed 594 random, grown and altered starts, some of them as deep as the lone adatom, and any that split or came within 4.3 Å of its periodic image was dropped. r²SCAN+rVV10 at 450 eV on a 1×1 k-mesh shifted off Γ began to relax 31 of their low structures, and went on with 8, of which 2 had the full settings. A potential also chose some of the relaxations' steps, but every structure here ends on DFT's own forces (at most 0.06 eV/Å, or 0.08 in the other relaxed methods).", "definitions": "A cluster is heaped if an atom sits on top of others, or stands over 1.2 Å above one and clearly further from the slab, so an upright one counts. Any other is called flat, and can be tilted, puckered or even three-dimensional. Either may be a saddle. One under which a bond of the slab has parted counts apart, as reacted. Reactions, alloying and defects weren't searched for. But for their difference, the energies are of the lower of flat and heaped, and a positive binding is a gain.", "known_errors": "This method missed our own marks against measurements. In r²SCAN+rVV10, dimers' binding on metals had a median error of 47% (0.09 eV; always guessing the measured median gives 34%), too strong in 6 of 14, with the right sign in 10 of 11 changes over 0.1 eV. Lone atoms' binding, nearly all on metals, had a median error of 26% (0.53 eV; always guessing the measured median gives 15%), too strong in 21 of 26, with the right sign in 48 of 62 changes over 0.1 eV. Whether the flat cluster of six is the lower gave the observed wetting in 50 of 59 pairs, and wrongly said 'wets' in 9 and 'does not wet' in 0, while guessing that metals alone are wetted gets 50. No nitride, silica or passivated face was among these. A search of twice the effort from another seed, on 25 random pairs of this sort, ended over 0.1 eV lower for 8 of 129 structures and as much higher for 1 (by at most 1.2 eV, or 11% of that one's binding against free atoms). It found 6 forms that the first hadn't, and missed 3. With a denser mesh (and a metal one layer thicker) or a wider sheet, the binding per atom of 12 clusters of four against free atoms moved by at most 0.09 eV (2%). Heaped less flat moved by at most 0.11 eV (10% of its mean size), but for one case whose new search missed the lowest heap, by 2.0 eV.", "doubts": ["Some of these results are doubtful; see the notes after them."], "energies_eV": {"binding per atom, against lone adatoms": {"r²SCAN+rVV10": 1.79, "rev-vdW-DF2": 1.87, "HSE06+D3(BJ)": 1.64}, "binding of the last atom, against a lone adatom": {"r²SCAN+rVV10": 3.03, "rev-vdW-DF2": 3.44}, "energy per atom over the bulk metal": {"r²SCAN+rVV10": 2.34, "PBEsol": 2.43, "rev-vdW-DF2": 2.27}, "binding per atom, against free atoms": {"r²SCAN+rVV10": 2.55, "PBEsol": 3.39, "rev-vdW-DF2": 2.9, "HSE06+D3(BJ)": 1.67}, "binding against two clusters, of 4 and 2 atoms": {"r²SCAN+rVV10": 4.21, "rev-vdW-DF2": 4.64, "HSE06+D3(BJ)": 3.08}, "binding against two clusters, of 3 and 3 atoms": {"r²SCAN+rVV10": 4.56, "rev-vdW-DF2": 4.84}}, "agreement_on_the_sign": {"binding per atom, against lone adatoms": "all 3 methods agree"}, "forms_not_found": {"flat": "Of the flat structures that r²SCAN+rVV10 followed, 6 became heaped and 1 reacted with the surface."}, "reacted_over_the_lowest_intact_in_r²SCAN+rVV10_eV": -3.27, "structures_in_r²SCAN+rVV10": {"surface_cell_ang": [[12.86, 0.0], [-2.05, 12.69]], "heaped": {"shape": "three-dimensional", "raised_atoms": 3, "distances_between_neighbours_ang": [2.23, 2.26, 2.27, 2.28, 2.3, 2.3, 2.3, 2.32, 2.33, 2.33, 2.37, 2.37, 3.24, 3.26, 3.28], "each_atom's_nearest_in_the_slab_ang": ["Cl 2.50", "Cl 2.53", "Cl 3.89", "Cl 4.36", "Cl 4.06", "Cl 2.49"], "heights_over_the_clean_slab's_highest_atom_but_H_ang": [1.4, 0.93, 2.46, 2.98, 3.09, 0.82], "largest_move_of_a_slab_atom_but_H_ang": 0.16, "bader_charge_e": 0.07, "atoms'_Hirshfeld_moments_muB": [2.2, 2.1, 2.5, 2.5, 2.5, 2.1], "moment_of_the_cell_muB": 14.0, "highest_filled_and_lowest_empty_level_on_the_mesh_from_the_vacuum_eV": [-3.89, -3.15], "binding_within_the_cluster_lifted_off_and_frozen_eV": 14.47, "binding_of_that_frozen_cluster_to_the_slab_eV": 0.85, "distance_to_its_periodic_image_ang": 9.9, "atoms_from_its_middle_ang": ["Co 0.29 -1.50 -0.55", "Co -1.26 0.03 -1.02", "Co -0.33 1.50 0.52", "Co 1.26 -0.02 1.03", "Co -0.99 -0.62 1.15", "Co 1.03 0.63 -1.13"], "nearest_slab_atoms_ang": ["Cl 1.99 2.51 -2.44", "Cl 0.25 -3.56 -1.97", "Cl -3.61 -0.21 -1.93", "O -1.97 1.34 -3.81"]}, "reacted": {"shape": "three-dimensional", "distances_between_neighbours_ang": [2.27, 2.3, 2.3, 2.3, 2.31, 2.31, 2.41, 2.41, 2.46, 2.48, 2.52, 2.54], "each_atom's_nearest_in_the_slab_ang": ["O 2.14", "Cl 2.34, Cl 2.35", "O 2.08", "Cl 2.20, Si 2.28", "O 2.24, Si 2.53", "Cl 2.20, Si 2.28"], "heights_over_the_clean_slab's_highest_atom_but_H_ang": [-0.02, 1.71, -0.52, 0.51, -0.01, 0.56], "slab_bonds_parted": {"Cl–Si": 2}, "largest_move_of_a_slab_atom_but_H_ang": 2.81, "bader_charge_e": 1.95, "atoms'_Hirshfeld_moments_muB": [2.1, 2.0, 1.9, 1.8, 2.0, 2.0], "moment_of_the_cell_muB": 12.0, "highest_filled_and_lowest_empty_level_on_the_mesh_from_the_vacuum_eV": [-5.02, -4.15], "distance_to_its_periodic_image_ang": 9.1, "atoms_from_its_middle_ang": ["Co -0.04 1.64 -0.39", "Co -0.14 -0.10 1.34", "Co -0.53 -0.55 -0.89", "Co -2.11 0.77 0.13", "Co 1.70 0.19 -0.38", "Co 1.12 -1.95 0.19"], "nearest_slab_atoms_ang": ["O 0.25 -0.94 -2.78", "O -0.79 2.54 -2.18", "Cl 0.76 -2.02 2.35", "Cl -2.24 0.31 2.28", "O 2.81 -0.56 -2.18", "Si -2.12 1.44 -2.04", "Si 1.56 -1.72 -2.04", "Cl -2.15 -2.59 -0.94", "Si -0.97 -0.79 -3.82", "O -1.91 0.41 -3.35", "Si 0.13 3.27 -3.29"]}}, "states_in_HSE06+D3(BJ)": {"heaped": {"moment_of_the_cell_muB": 14.0, "highest_filled_and_lowest_empty_level_on_the_mesh_from_the_vacuum_eV": [-4.36, -2.29]}, "clean slab": {"band_edges_from_the_vacuum_on_a_2x2_mesh_through_Gamma_eV": [-9.26, -1.52]}}, "lone_adatom": {"binding_against_the_free_atom_eV": {"r²SCAN+rVV10": 0.76, "rev-vdW-DF2": 1.03, "HSE06+D3(BJ)": 0.03}, "in_r²SCAN+rVV10": {"each_atom's_nearest_in_the_slab_ang": ["O 2.11, Si 2.27, Cl 2.31"], "heights_over_the_clean_slab's_highest_atom_but_H_ang": [-1.14], "largest_move_of_a_slab_atom_but_H_ang": 0.49, "bader_charge_e": 0.37, "atoms'_Hirshfeld_moments_muB": [1.4], "moment_of_the_cell_muB": 1.0, "highest_filled_and_lowest_empty_level_on_the_mesh_from_the_vacuum_eV": [-4.43, -2.5]}}, "free_atom's_unpaired_electrons": {"r²SCAN+rVV10": 3.0, "PBEsol": 3.0, "rev-vdW-DF2": 3.0, "HSE06+D3(BJ)": 3.0}, "bulk_metal_cohesive_energy_eV": {"r²SCAN+rVV10": 4.89, "PBEsol": 5.82, "rev-vdW-DF2": 5.17}, "fcc_Co_over_the_hcp_that_is_the_reference_eV": {"r²SCAN+rVV10": -0.04, "PBEsol": 0.02, "rev-vdW-DF2": 0.02}, "clean_slab_in_r²SCAN+rVV10": {"band_edges_from_the_vacuum_on_a_2x2_mesh_through_Gamma_eV": [-8.56, -1.8]}, "other_runs": "Those of the lone adatom, the clean slab and the other references are in this pair's record of two atoms, and each smaller cluster's in its own.", "notes_on_the_results": {"doubts": ["The lone adatom lies 1.1 Å below the slab's highest atom but H, and so in the surface or a hollow of it.", "In r²SCAN+rVV10 the lone adatom has sunk into the surface, while 6 of the 6 atoms of the cluster that the energies use lie over 1.5 Å higher. So its bindings against lone adatoms include the cost of bringing those up, and don't say how atoms bind when they meet on top of the surface.", "With 1, 2, 3, 4, 5 and 6 Co a reacted structure lies lower in r²SCAN+rVV10, so the intact ones that the energies use are only metastable."]}, "run_times": ["relaxations with a learned potential, and not DFT, 4 runs (110 atoms): 3 to 27 s each on one shared H100.", "search for a cluster's structures on the learned potential PET-MAD-S v1.6.0 (110 atoms): 771 s on 8 vCPUs (Intel Xeon).", "search for a cluster's structures on the learned potential PET-OMat-S v1.0.0 (110 atoms): 602 s on 8 vCPUs (Intel Xeon).", "r²SCAN+rVV10 points of a first look at a cluster (first steps chosen on PET-MAD-S v1.6.0, corrected to them), in the DFT code, 7 runs (110 atoms): 320 to 712 s each on 8 vCPUs (AMD EPYC 9755, Intel Xeon).", "r²SCAN+rVV10 points of a first look at a cluster (first steps chosen on PET-OMat-S v1.0.0, corrected to them), in the DFT code, 10 runs (110 atoms): 232 to 1,195 s each on 8 vCPUs (AMD EPYC, AMD EPYC 9755, Intel Xeon).", "r²SCAN+rVV10 points of a first look at a cluster, in the DFT code, 6 runs (110 atoms): 265 to 740 s each on 8 vCPUs (AMD EPYC 9755, Intel Xeon).", "r²SCAN+rVV10 points that relax a cluster, in the DFT code, 3 runs (110 atoms): 627 to 935 s each on 8 vCPUs (AMD EPYC 9755, Intel Xeon).", "r²SCAN+rVV10 points that relax a cluster (first steps chosen on PET-OMat-S v1.0.0, corrected to them), in the DFT code (110 atoms): 1,032 s on 8 vCPUs (AMD EPYC 9755).", "r²SCAN+rVV10 points that relax a cluster (first steps chosen on PET-MAD-S v1.6.0, corrected to them), in the DFT code (110 atoms): 2,142 s on 8 vCPUs (Intel Xeon).", "r²SCAN+rVV10 points that relax a cluster, with the search for lower states, in the DFT code (110 atoms): 2,076 s on 16 vCPUs (Intel Xeon 6975P-C).", "r²SCAN+rVV10 points that relax a cluster, with the search for lower states (first steps chosen on PET-MAD-S v1.6.0, corrected to them), in the DFT code (110 atoms): 1,824 s on 16 vCPUs (Intel Xeon 6975P-C).", "search for a cluster's structures at the lone adatom's depth, on the learned potential PET-MAD-S v1.6.0, 2 runs (110 atoms): 247 to 381 s each on 16 vCPUs (AMD EPYC).", "search for a cluster's structures at the lone adatom's depth, on the learned potential PET-OMat-S v1.0.0, 2 runs (110 atoms): 166 to 392 s each on 16 vCPUs (AMD EPYC).", "r²SCAN+rVV10 points of a first look at a cluster (first steps chosen on PET-MAD-S v1.6.0, corrected to them), in the DFT code, 3 runs (110 atoms): 23 to 37 s each on one H100.", "r²SCAN+rVV10 points of a first look at a cluster (first steps chosen on PET-OMat-S v1.0.0, corrected to them), in the DFT code, 5 runs (110 atoms): 20 to 33 s each on one H100.", "r²SCAN+rVV10 points that relax a cluster (first steps chosen on PET-OMat-S v1.0.0, corrected to them), in the DFT code, 2 runs (110 atoms): 28 to 121 s each on one H100.", "r²SCAN+rVV10 points that relax a cluster (first steps chosen on PET-MAD-S v1.6.0, corrected to them), in the DFT code (110 atoms): 103 s on one H100.", "PBEsol points that relax a cluster, with the search for lower states, in the DFT code (110 atoms): 378 s on 16 vCPUs (AMD EPYC).", "rev-vdW-DF2 points that relax a cluster, with the search for lower states, in the DFT code (110 atoms): 1,272 s on 16 vCPUs (Intel Xeon).", "HSE06+D3(BJ) single point of a cluster on its slab, with the search for lower states, in the DFT code (110 atoms): 11,532 s on 32 vCPUs (Intel Xeon).", "r²SCAN+rVV10 single points of a cluster lifted off its slab, with the search for lower states, in the DFT code (6 atoms): 512 s on 8 vCPUs (AMD EPYC 9755)."]}